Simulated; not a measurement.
{"property": "nucleation of a metal on a surface: a small cluster, flat against heaped", "metal": "Ag", "atoms": 4, "substrate": "bare β-Mo₂N(001)", "series": ["Ag clusters on bare β-Mo₂N(001), by the number of atoms", "Clusters of 4 atoms on bare β-Mo₂N(001), by the metal", "Clusters of 4 Ag atoms, by the substrate"], "slab": "The slab was cut from the bulk crystal, with 4 atomic layers. The lowest 2 are held at the bulk's places. Its cell has 96 atoms. In r²SCAN+rVV10 this slab is slightly lower with weak magnetic moments, which may be an artefact of the functional.", "method": "Plane-wave PAW DFT, with a dipole correction, a 3×3 k-mesh and 0.15 eV of Gaussian smearing, from which the energies are extrapolated to none. PBEsol (cutoff 510 eV) chose the structures. r²SCAN+rVV10 (510 eV) and RPBE (510 eV) relaxed those again wherever they give a value, with no wider search. All are on r²SCAN+rVV10's lattice. In the DFT code each final energy had a search for lower electronic states with collinear spins, which doesn't try every magnetic order. There is no spin–orbit, zero-point or thermal term, and no vibrations were calculated. The free atom is in each method's lowest state, which needn't be the real atom's.", "search": "The learned potentials PET-MAD-S v1.6.0 and PET-OMat-S v1.0.0 (with D3) and a third one relaxed 466 random, grown and altered starts, and any that split or came within 4.3 Å of its periodic image was dropped. PBEsol at 450 eV on a 2×2 k-mesh shifted off Γ began to relax 15 of their low structures, and went on with 7, of which 1 had the full settings. A potential also chose some of the relaxations' steps, but every structure here ends on DFT's own forces (at most 0.06 eV/Å, or 0.08 in the other relaxed methods).", "definitions": "A cluster is heaped if an atom sits on top of others, or stands over 1.2 Å above one and clearly further from the slab, so an upright one counts. Any other is called flat, and can be tilted, puckered or even three-dimensional. Either may be a saddle. One under which a bond of the slab has parted counts apart, as reacted. Reactions, alloying and defects weren't searched for. But for their difference, the energies are of the lower of flat and heaped, and a positive binding is a gain.", "known_errors": "This method missed our own marks against measurements. In r²SCAN+rVV10, dimers' binding on metals had a median error of 47% (0.09 eV; always guessing the measured median gives 34%), too strong in 6 of 14, with the right sign in 10 of 11 changes over 0.1 eV. Lone atoms' binding, nearly all on metals, had a median error of 26% (0.53 eV; always guessing the measured median gives 15%), too strong in 21 of 26, with the right sign in 48 of 62 changes over 0.1 eV. Whether the flat cluster of six is the lower gave the observed wetting in 50 of 59 pairs, and wrongly said 'wets' in 9 and 'does not wet' in 0, while guessing that metals alone are wetted gets 50. No nitride, silica or passivated face was among these. A search of twice the effort from another seed, on 25 random pairs of this sort, ended over 0.1 eV lower for 8 of 129 structures and as much higher for 1 (by at most 1.2 eV, or 11% of that one's binding against free atoms). It found 6 forms that the first hadn't, and missed 3. With a denser mesh (and a metal one layer thicker) or a wider sheet, the binding per atom of 12 clusters of four against free atoms moved by at most 0.09 eV (2%). Heaped less flat moved by at most 0.11 eV (10% of its mean size), but for one case whose new search missed the lowest heap, by 2.0 eV.", "doubts": ["Some of these results are doubtful; see the notes after them."], "energies_eV": {"binding per atom, against lone adatoms": {"PBEsol": 0.04, "r²SCAN+rVV10": 0.11}, "binding of the last atom, against a lone adatom": {"PBEsol": 0.42, "r²SCAN+rVV10": 0.5}, "energy per atom over the bulk metal": {"PBEsol": 0.15, "r²SCAN+rVV10": 0.24}, "binding per atom, against free atoms": {"PBEsol": 2.94, "r²SCAN+rVV10": 2.94}}, "agreement_on_the_sign": {"binding per atom, against lone adatoms": "too close to tell, as a value is within 0.04 eV of zero"}, "changes_of_form": ["In RPBE the flat cluster fell apart."], "forms_not_found": {"heaped": "Of the heaped structures that PBEsol followed, 6 became flat."}, "structures_in_PBEsol": {"surface_cell_ang": [[12.01, 0.0], [0.0, 12.01]], "flat": {"shape": "planar", "raised_atoms": 0, "distances_between_neighbours_ang": [2.8, 2.84, 2.85], "each_atom's_nearest_in_the_slab_ang": ["Mo 2.78, Mo 2.84, Mo 2.89, Mo 2.94", "Mo 2.76, Mo 2.82, Mo 2.94, Mo 2.98", "N 2.37", "Mo 2.78, Mo 2.80, Mo 2.93, Mo 2.99"], "heights_over_the_clean_slab's_highest_atom_but_H_ang": [1.63, 1.64, 2.04, 1.64], "largest_move_of_a_slab_atom_but_H_ang": 0.33, "bader_charge_e": -0.9, "atoms'_Hirshfeld_moments_muB": [0.0, 0.0, 0.0, 0.0], "moment_of_the_cell_muB": 0.0, "work_function_eV": 4.12, "binding_within_the_cluster_lifted_off_and_frozen_eV": 3.81, "binding_of_that_frozen_cluster_to_the_slab_eV": 7.96, "distance_to_its_periodic_image_ang": 6.4, "atoms_from_its_middle_ang": ["Ag 0.01 -2.12 -0.11", "Ag -2.82 0.75 -0.10", "Ag 0.00 0.64 0.30", "Ag 2.81 0.73 -0.10"], "nearest_slab_atoms_ang": ["N -0.01 0.76 -2.07", "Mo -1.56 -0.82 -1.99", "Mo 1.54 2.31 -2.00", "Mo 1.50 -0.74 -2.09", "Mo -1.50 2.25 -2.09", "Mo 1.48 -3.74 -2.00", "Mo 4.48 -0.74 -2.00", "Mo -4.49 2.25 -2.00", "Mo -1.47 -3.74 -2.07", "Mo -4.50 -0.72 -2.07", "Mo 4.49 2.23 -2.07"]}}, "lone_adatom": {"binding_against_the_free_atom_eV": {"PBEsol": 2.9, "r²SCAN+rVV10": 2.83, "RPBE": 1.96}, "in_PBEsol": {"each_atom's_nearest_in_the_slab_ang": ["Mo 2.84, Mo 2.84, Mo 2.87, Mo 2.87"], "heights_over_the_clean_slab's_highest_atom_but_H_ang": [1.61], "largest_move_of_a_slab_atom_but_H_ang": 0.05, "bader_charge_e": -0.31, "atoms'_Hirshfeld_moments_muB": [0.0], "moment_of_the_cell_muB": 0.0, "work_function_eV": 3.97}}, "free_atom's_unpaired_electrons": {"PBEsol": 1.0, "r²SCAN+rVV10": 1.0, "RPBE": 1.0}, "bulk_metal_cohesive_energy_eV": {"PBEsol": 3.09, "r²SCAN+rVV10": 3.17, "RPBE": 2.02}, "clean_slab_in_PBEsol": {"work_function_eV": 3.91}, "other_runs": "Those of the lone adatom, the clean slab and the other references are in this pair's record of two atoms, and each smaller cluster's in its own.", "notes_on_the_results": {"doubts": ["The clean slab is magnetic in r²SCAN+rVV10, which may be an artefact, and the energies there include whatever of that magnetism the metal quenches."]}, "run_times": ["relaxations with a learned potential, and not DFT, 4 runs (100 atoms): 2 to 10 s each on one shared H100.", "search for a cluster's structures on the learned potential PET-MAD-S v1.6.0 (100 atoms): 759 s on 8 vCPUs (AMD EPYC).", "search for a cluster's structures on the learned potential PET-OMat-S v1.0.0 (100 atoms): 460 s on 8 vCPUs (AMD EPYC).", "PBEsol points of a first look at a cluster, in the DFT code, 4 runs (100 atoms): 75 to 235 s each on 8 vCPUs (AMD EPYC, AMD EPYC 9755, Intel Xeon).", "PBEsol points of a first look at a cluster (first steps chosen on PET-MAD-S v1.6.0, corrected to them), in the DFT code, 3 runs (100 atoms): 107 to 147 s each on 8 vCPUs (AMD EPYC, AMD EPYC 9755).", "PBEsol points of a first look at a cluster (first steps chosen on PET-OMat-S v1.0.0, corrected to them), in the DFT code, 8 runs (100 atoms): 100 to 564 s each on 8 vCPUs (AMD EPYC, AMD EPYC 9755, Intel Xeon).", "PBEsol points that relax a cluster (first steps chosen on PET-OMat-S v1.0.0, corrected to them), in the DFT code, 4 runs (100 atoms): 107 to 519 s each on 8 vCPUs (AMD EPYC, AMD EPYC 9755).", "PBEsol points that relax a cluster, in the DFT code (100 atoms): 63 s on 8 vCPUs (AMD EPYC 9755).", "PBEsol points that relax a cluster (first steps chosen on PET-MAD-S v1.6.0, corrected to them), in the DFT code, 2 runs (100 atoms): 173 to 473 s each on 8 vCPUs (AMD EPYC, AMD EPYC 9755).", "PBEsol points that relax a cluster, with the search for lower states (first steps chosen on PET-OMat-S v1.0.0, corrected to them), in the DFT code (100 atoms): 377 s on 32 vCPUs (Intel Xeon).", "r²SCAN+rVV10 points that relax a cluster, with the search for lower states (first steps chosen on PET-OMat-S v1.0.0, corrected to them), in the DFT code (100 atoms): 1,112 s on 32 vCPUs (AMD EPYC).", "RPBE points that relax a cluster, with the search for lower states (first steps chosen on PET-OMat-S v1.0.0, corrected to them), in the DFT code (100 atoms): 485 s on 32 vCPUs (AMD EPYC).", "PBEsol single points of a cluster lifted off its slab, with the search for lower states, in the DFT code (4 atoms): 32 s on 8 vCPUs (AMD EPYC 9755)."]}